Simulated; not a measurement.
{"formula": "Pa2O5", "space_group": "C2/c", "property": "Bader charges", "method": {"name": "r²SCAN, with Bader's analysis of the density", "program": "our DFT code", "known_error": "In our tests on over 100 crystals, our DFT code's and VASP's mean charges of an element differed by 0.01 e in the median, and by about 0.3 e at most, in perchlorates, where our DFT code's match a calculation with all the electrons."}, "notes": ["Sites are numbered by element in the order of the structure's list, and are given only where an element's atoms differ by 0.05 e or more.", "A Bader charge is not an oxidation state: in a salt it's usually smaller, and in an alloy it also counts how the atoms share the space.", "Our own script averages the atoms' charges, and gives any maximum of the density on a bond between two like atoms of a non-metal or metalloid to those atoms.", "The values leave out spin–orbit coupling.", "The remaining notes are on the crystal's structure and ground state.", "Few compounds of Pa have been made, so a missing competing phase is likelier than usual.", "Where empty 5f levels set the gap, that in r²SCAN can be far narrower than a hybrid functional's, and we haven't tested it against measurement.", "With spin–orbit coupling a gap in r²SCAN is usually too narrow, so it needn't be nearer the real one than the gap without."], "caution": "The crystal's structure or ground state is in some doubt; see the notes after the results.", "structure": {"cell": {"a": 9.297, "b": 6.839, "c": 8.038, "beta": 115.24}, "sites": [["Pa", "4a", 0, 0, 0], ["Pa", "4e", 0, 0.4665, 0.25], ["O", "4e", 0, 0.1184, 0.25], ["O", "8f", 0.0085, 0.3069, 0.9591], ["O", "8f", 0.2392, 0.4735, 0.3643]], "relaxed_in": "r²SCAN", "starting_structure": "a guess, made by putting other elements into another crystal's structure, and relaxing or resizing it with learned potentials"}, "values": {"mean_charges_e": {"Pa": 3.02, "O": -1.21}, "charges_of_unlike_sites_e": {"O1": -1.24, "O2": -1.23, "O3": -1.16}, "mean_basin_volumes_Å3": {"Pa": 16.2, "O": 16.6}}, "ground_state": {"method": "r²SCAN", "program": "our DFT code", "energy_above_hull_meV_per_atom": 46, "magnetic_order": "none"}, "notes_on_the_results": {"notes": ["The remaining notes are on the crystal's structure and ground state.", "The crystal lies 46 meV per atom above another structure of this formula, one from our own calculations in space group R-3m."]}, "run_times": {"this_property": ["Our DFT code, r²SCAN single point with Bader charges (14 atoms, 192 k-points): 12 s on 16 vCPUs (AMD EPYC)."]}}